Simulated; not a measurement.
{"series": "Adsorption of HexSH on H-ended (100) faces", "what_changes": "the semiconductor", "about": "These values are gathered from the members' own records, and the series may have further members that aren't given here. A pair of members is compared in the methods that have both. The methods disagree on it if two put it in opposite orders, each by more than any stated margin, and it's otherwise too close to tell if one is within that margin. Signs are counted likewise. A percentage is null where the mean size is within the margin. Agreement between methods doesn't show that they're right.", "quantities": [{"quantity": "adsorption energy, in eV", "methods_and_checks": ["Plane-wave PAW DFT, with one adsorbate in a periodic slab's cell. A learned potential proposed the poses, r²SCAN+rVV10 relaxed the best, and the other functionals took its lowest structure, which they relaxed again on metals and left as it was elsewhere, so another form may be lower in them. Each value is for the lowest structure found in which the adsorbate stays whole, counted from the clean slab and the free adsorbate, and is negative for binding. A member that reacted in every start, or in effect in its lowest structure, is missing. Reactions weren't searched for and no barrier was calculated, so a member with no remark on a lower product may be only metastable too. Members can also differ in their cell, as each one's coverage shows, and unlike surfaces in their slab's thickness and in how fully they're ended."], "members": [{"member": "diamond(100)-(2×1), with one H on each dimer atom", "note": "1.0 per nm²; no bond to the surface; without the slab its periodic images attract it by 0.05 eV in r²SCAN+rVV10; its class is unchecked against measurements", "r²SCAN+rVV10": -0.61, "rev-vdW-DF2": -0.53, "RPBE-D3": -0.57, "HSE06-D3": -0.63, "ωB97M-V": -0.73}, {"member": "Si(100)-(2×1), with one H on each dimer atom", "note": "0.8 per nm²; no bond to the surface; its class is unchecked against measurements", "r²SCAN+rVV10": -0.45, "rev-vdW-DF2": -0.44, "RPBE-D3": -0.42, "HSE06-D3": -0.57, "ωB97M-V": -0.59}, {"member": "Si₀.₅Ge₀.₅(100)-(2×1), with one H on each dimer atom", "note": "0.8 per nm²; no bond to the surface; its class is unchecked against measurements", "r²SCAN+rVV10": -0.51, "rev-vdW-DF2": -0.5, "RPBE-D3": -0.49, "HSE06-D3": -0.66, "ωB97M-V": -0.62}], "agreement": {"margin": 0.05, "all methods": {"on_each_member's_sign": {"agree": 3, "disagree": 0}, "on_each_pair's_order": {"agree": 1, "disagree": 0, "too_close_to_tell": 2}}, "rev-vdW-DF2 against r²SCAN+rVV10": {"on_each_member's_sign": {"agree": 3, "disagree": 0}, "on_each_pair's_order": {"agree": 2, "disagree": 0, "too_close_to_tell": 1}, "mean_difference": 0.0333, "mean_absolute_difference_as_percent_of_the_mean_size": 6.4, "mean_absolute_difference_in_changes_between_members_as_percent_of_their_mean_size": 43.7}, "RPBE-D3 against r²SCAN+rVV10": {"on_each_member's_sign": {"agree": 3, "disagree": 0}, "on_each_pair's_order": {"agree": 3, "disagree": 0}, "mean_difference": 0.03, "mean_absolute_difference_as_percent_of_the_mean_size": 5.7, "mean_absolute_difference_in_changes_between_members_as_percent_of_their_mean_size": 12.5}, "HSE06-D3 against r²SCAN+rVV10": {"on_each_member's_sign": {"agree": 3, "disagree": 0}, "on_each_pair's_order": {"agree": 2, "disagree": 0, "too_close_to_tell": 1}, "mean_difference": -0.0967, "mean_absolute_difference_as_percent_of_the_mean_size": 18.5, "mean_absolute_difference_in_changes_between_members_as_percent_of_their_mean_size": 81.3}, "ωB97M-V against r²SCAN+rVV10": {"on_each_member's_sign": {"agree": 3, "disagree": 0}, "on_each_pair's_order": {"agree": 2, "disagree": 0, "too_close_to_tell": 1}, "mean_difference": -0.123, "mean_absolute_difference_as_percent_of_the_mean_size": 23.6, "mean_absolute_difference_in_changes_between_members_as_percent_of_their_mean_size": 18.7}}}]}